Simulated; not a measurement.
{"formula": "Fr4HfSe4", "space_group": "I-42m", "property": "Bader charges", "method": {"name": "r²SCAN+rVV10, with Bader's analysis of the density", "program": "our DFT code", "known_error": "In our tests on over 100 crystals, our DFT code's and VASP's mean charges of an element differed by 0.01 e in the median, and by about 0.3 e at most, in perchlorates, where our DFT code's match a calculation with all the electrons."}, "notes": ["A Bader charge is not an oxidation state: in a salt it's usually smaller, and in an alloy it also counts how the atoms share the space.", "Our own script averages the atoms' charges, and gives any maximum of the density on a bond between two like atoms of a non-metal or metalloid to those atoms.", "The values leave out spin–orbit coupling.", "The remaining notes are on the crystal's structure and ground state.", "Nearly all the compounds of Fr from which the hull is built are copies of like elements' compounds, so a missing competing phase is likelier than usual.", "The gap in r²SCAN+rVV10 is typically 20 to 30% too narrow, by our tests.", "With spin–orbit coupling a gap in r²SCAN+rVV10 is usually too narrow, so it needn't be nearer the real one than the gap without."], "values": {"mean_charges_e": {"Fr": 0.79, "Hf": 1.93, "Se": -1.27}, "mean_basin_volumes_Å3": {"Fr": 46.0, "Hf": 15.1, "Se": 47.0}}, "structure": {"cell": {"a": 7.346, "c": 14.573}, "sites": [["Fr", "8i", 0.1938, 0.1938, 0.3547], ["Hf", "2a", 0, 0, 0], ["Se", "8i", 0.1961, 0.1961, 0.101]], "relaxed_in": "r²SCAN+rVV10", "starting_structure": "a guess, made by putting other elements into another crystal's structure, with its cell estimated from like compounds, by learned potentials and a fit to DFT's volumes"}, "ground_state": {"method": "r²SCAN+rVV10", "program": "our DFT code", "energy_above_hull_meV_per_atom": 0, "magnetic_order": "none"}, "run_times": {"this_property": ["Our DFT code, r²SCAN+rVV10 single point with Bader charges (9 atoms, 5×5×5 k-mesh): 1.7 min on 4 vCPUs (Intel Xeon)."]}}